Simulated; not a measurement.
{"series": "Ordered monolayers: R = ethyl; bare AlN(10-10); 4.32 molecules per nm²", "what_changes": "the head", "about": "These values are gathered from the members' own records, and the series may have further members that aren't given here. A pair of members is compared in the methods that have both. The methods disagree on it if two put it in opposite orders, each by more than any stated margin, and it's otherwise too close to tell if one is within that margin. Signs are counted likewise. A percentage is null where the mean size is within the margin. Agreement between methods doesn't show that they're right.", "quantities": [{"quantity": "the energy of the equation, per molecule, in eV", "methods_and_checks": ["Plane-wave PAW DFT in VASP 6.6.1, at 0 K with no vibrations. rev-vdW-DF2 relaxed the structures, and r²SCAN+rVV10, optB88-vdW and BEEF-vdW are single points on those. These calculations missed our marks against measured monolayers, as their changes of work function are off by 69 to 87%, mostly too negative, and their energies are unchecked. A second, harder search of 55 random layers found a packing over 0.1 eV lower for 3 of them, by up to 0.3 eV (16%). It moved their changes of work function, which depend strongly on the packing, by about 0.14 eV (12%) on average, and by up to 1.6 eV."], "members": [{"member": "R–COOH → RCOO* + H*", "rev-vdW-DF2": -4.12, "r²SCAN+rVV10": -4.37, "optB88-vdW": -4.33, "BEEF-vdW": -3.95}, {"member": "R–PO(OH)₂ → RPO₃H* + H*", "note": "Protons moved as it relaxed. In each cell the molecules have given 4 to the face, where by the equation they give 2. The values are of the relaxed structure. The molecules have pulled 1 Al a cell out of the face, so they may go on to etch it.", "rev-vdW-DF2": -5.75, "r²SCAN+rVV10": -6.17, "optB88-vdW": -6.03, "BEEF-vdW": -5.4}, {"member": "R–SH → RS* + H*", "rev-vdW-DF2": -3.05, "r²SCAN+rVV10": -3.24, "optB88-vdW": -3.16, "BEEF-vdW": -2.79}], "agreement": {"margin": 0.1, "all methods": {"on_each_member's_sign": {"agree": 3, "disagree": 0}, "on_each_pair's_order": {"agree": 3, "disagree": 0}}, "r²SCAN+rVV10 against rev-vdW-DF2": {"on_each_member's_sign": {"agree": 3, "disagree": 0}, "on_each_pair's_order": {"agree": 3, "disagree": 0}, "mean_difference": -0.287, "mean_absolute_difference_as_percent_of_the_mean_size": 6.7, "mean_absolute_difference_in_changes_between_members_as_percent_of_their_mean_size": 8.5}, "optB88-vdW against rev-vdW-DF2": {"on_each_member's_sign": {"agree": 3, "disagree": 0}, "on_each_pair's_order": {"agree": 3, "disagree": 0}, "mean_difference": -0.2, "mean_absolute_difference_as_percent_of_the_mean_size": 4.6, "mean_absolute_difference_in_changes_between_members_as_percent_of_their_mean_size": 6.3}, "BEEF-vdW against rev-vdW-DF2": {"on_each_member's_sign": {"agree": 3, "disagree": 0}, "on_each_pair's_order": {"agree": 3, "disagree": 0}, "mean_difference": 0.26, "mean_absolute_difference_as_percent_of_the_mean_size": 6.0, "mean_absolute_difference_in_changes_between_members_as_percent_of_their_mean_size": 6.7}}}, {"quantity": "the change of work function, in eV", "methods_and_checks": ["Plane-wave PAW DFT in VASP 6.6.1, at 0 K with no vibrations. rev-vdW-DF2 relaxed the structures, and r²SCAN+rVV10, optB88-vdW and BEEF-vdW are single points on those. These calculations missed our marks against measured monolayers, as their changes of work function are off by 69 to 87%, mostly too negative, and their energies are unchecked. A second, harder search of 55 random layers found a packing over 0.1 eV lower for 3 of them, by up to 0.3 eV (16%). It moved their changes of work function, which depend strongly on the packing, by about 0.14 eV (12%) on average, and by up to 1.6 eV."], "members": [{"member": "R–COOH → RCOO* + H*", "rev-vdW-DF2": -0.9, "r²SCAN+rVV10": -0.88, "optB88-vdW": -0.89, "BEEF-vdW": -0.76}, {"member": "R–PO(OH)₂ → RPO₃H* + H*", "note": "Protons moved as it relaxed. In each cell the molecules have given 4 to the face, where by the equation they give 2. The values are of the relaxed structure. The molecules have pulled 1 Al a cell out of the face, so they may go on to etch it.", "rev-vdW-DF2": -0.7, "r²SCAN+rVV10": -0.61, "optB88-vdW": -0.69, "BEEF-vdW": -0.52}, {"member": "R–SH → RS* + H*", "rev-vdW-DF2": -0.52, "r²SCAN+rVV10": -0.47, "optB88-vdW": -0.5, "BEEF-vdW": -0.38}], "agreement": {"margin": 0.3, "all methods": {"on_each_member's_sign": {"agree": 3, "disagree": 0}, "on_each_pair's_order": {"agree": 1, "disagree": 0, "too_close_to_tell": 2}}, "r²SCAN+rVV10 against rev-vdW-DF2": {"on_each_member's_sign": {"agree": 3, "disagree": 0}, "on_each_pair's_order": {"agree": 1, "disagree": 0, "too_close_to_tell": 2}, "mean_difference": 0.0533, "mean_absolute_difference_as_percent_of_the_mean_size": 7.5, "mean_absolute_difference_in_changes_between_members_as_percent_of_their_mean_size": null}, "optB88-vdW against rev-vdW-DF2": {"on_each_member's_sign": {"agree": 3, "disagree": 0}, "on_each_pair's_order": {"agree": 1, "disagree": 0, "too_close_to_tell": 2}, "mean_difference": 0.0133, "mean_absolute_difference_as_percent_of_the_mean_size": 1.9, "mean_absolute_difference_in_changes_between_members_as_percent_of_their_mean_size": null}, "BEEF-vdW against rev-vdW-DF2": {"on_each_member's_sign": {"agree": 3, "disagree": 0}, "on_each_pair's_order": {"agree": 1, "disagree": 0, "too_close_to_tell": 2}, "mean_difference": 0.153, "mean_absolute_difference_as_percent_of_the_mean_size": 21.7, "mean_absolute_difference_in_changes_between_members_as_percent_of_their_mean_size": null}}}]}